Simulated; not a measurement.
{"formula": "HfF4", "space_group": "P2_1/c", "property": "Bader charges", "method": {"name": "r²SCAN, with Bader's analysis of the density", "program": "our DFT code", "known_error": "In our tests on over 100 crystals, our DFT code's and VASP's mean charges of an element differed by 0.01 e in the median, and by about 0.3 e at most, in perchlorates, where our DFT code's match a calculation with all the electrons."}, "notes": ["A Bader charge is not an oxidation state: in a salt it's usually smaller, and in an alloy it also counts how the atoms share the space.", "Our own script averages the atoms' charges, and gives any maximum of the density on a bond between two like atoms of a non-metal or metalloid to those atoms.", "The values leave out spin–orbit coupling.", "The remaining notes are on the crystal's structure and ground state.", "The gap of a halide in r²SCAN is typically 25 to 35% too narrow, by our tests."], "structure": {"cell": {"a": 5.556, "b": 5.564, "c": 7.927, "beta": 105.87}, "sites": [["Hf", "4e", 0.2117, 0.1664, 0.1704], ["F", "4e", 0.0056, 0.0396, 0.7086], ["F", "4e", 0.1415, 0.6578, 0.5212], ["F", "4e", 0.313, 0.2397, 0.452], ["F", "4e", 0.4823, 0.0432, 0.7348]], "relaxed_in": "r²SCAN", "starting_structure": "a guess, made by putting other elements into another crystal's structure, and relaxing or resizing it with learned potentials"}, "values": {"mean_charges_e": {"Hf": 2.97, "F": -0.74}, "mean_basin_volumes_Å3": {"Hf": 9.2, "F": 12.4}}, "ground_state": {"method": "r²SCAN", "program": "our DFT code", "energy_above_hull_meV_per_atom": 0, "magnetic_order": "none"}, "run_times": {"this_property": ["Our DFT code, r²SCAN single point with Bader charges (20 atoms, 180 k-points): 14 s on 16 vCPUs (AMD EPYC)."]}}